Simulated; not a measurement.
{"formula": "Zr2NbRh5", "space_group": "Pbam", "property": "Bader charges", "method": {"name": "r²SCAN, with Bader's analysis of the density", "program": "our DFT code", "known_error": "In our tests on over 100 crystals, our DFT code's and VASP's mean charges of an element differed by 0.01 e in the median, and by about 0.3 e at most, in perchlorates, where our DFT code's match a calculation with all the electrons."}, "notes": ["Sites are numbered by element in the order of the structure's list, and are given only where an element's atoms differ by 0.05 e or more.", "A Bader charge is not an oxidation state: in a salt it's usually smaller, and in an alloy it also counts how the atoms share the space.", "Our own script averages the atoms' charges, and gives any maximum of the density on a bond between two like atoms of a non-metal or metalloid to those atoms.", "Electrons between the atoms, as in an electride, count as an atom's unless the density has a maximum there."], "structure": {"cell": {"a": 5.569, "b": 10.864, "c": 4.254}, "sites": [["Zr", "4g", 0.1597, 0.3537, 0], ["Nb", "2b", 0, 0, 0.5], ["Rh", "2d", 0, 0.5, 0.5], ["Rh", "4g", 0.1801, 0.1031, 0], ["Rh", "4h", 0.0935, 0.7611, 0.5]], "relaxed_in": "r²SCAN", "starting_structure": "a guess, made by putting other elements into another crystal's structure, and relaxing or resizing it with learned potentials"}, "values": {"mean_charges_e": {"Zr": 1.72, "Nb": 1.38, "Rh": -0.96}, "charges_of_unlike_sites_e": {"Rh1": -0.95, "Rh2": -1.05, "Rh3": -0.88}, "mean_basin_volumes_Å3": {"Zr": 12.3, "Nb": 12.7, "Rh": 18.3}}, "ground_state": {"method": "r²SCAN", "program": "our DFT code", "energy_above_hull_meV_per_atom": 0, "magnetic_order": "none"}, "run_times": {"this_property": ["Our DFT code, r²SCAN single point with Bader charges (16 atoms, 378 k-points): 21 s on 16 vCPUs (AMD EPYC)."]}}